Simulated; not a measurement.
{"material": "amorphous Si₇₂Al₁₇Y₁₁ oxide", "family": "silicate, aluminate and oxynitride glasses", "design": {"Al": 17, "Mg": 0, "Sr": 0, "La": 0, "Y": 11, "Sc": 0, "Ta": 0, "Ti": 0, "nitrogen": 0}, "nominal_atomic_percent": {"Si": 25.18, "Al": 5.94, "Y": 3.85, "O": 65.03}, "method": "One small cell of this glass, which a learned potential quenched from the melt. r²SCAN in the DFT code relaxed the atoms without spin, in a cell whose volume the potential had set, and HSE06 was run on the result. A gap lies between a cell's highest filled and lowest empty levels at Γ, so tail and defect states count. The formation energy is from the elements' crystals and O₂ and N₂ molecules, with no correction. The quench is many orders of magnitude faster than any real melt's, and the glass has no hydrogen or pores, so a deposited film may be denser or lighter. This composition may crystallise or unmix when it is really melted.", "check_against_measurements": "None of these values has been checked against measurements.", "atoms_in_the_cell": {"Al": 5, "O": 52, "Si": 20, "Y": 3}, "shows_crystalline_order": false, "formation_energy_ev_per_atom": -3.038, "r2scan_gap_ev": 5.051, "hse06_gap_ev": 6.15, "relaxation": {"converged": true, "steps": 8, "energy_change_ev": -0.11, "largest_force_left_ev_per_angstrom": 0.07}, "structure_from_the_learned_potential": {"cubic_cell_side_angstrom": 10.503, "positions_angstrom": {"Al": [[3.605, 5.422, 8.828], [6.349, 5.587, 4.671], [2.128, 0.369, 2.282], [5.881, 3.641, 7.157], [7.241, 7.043, 0.611]], "O": [[5.746, 7.818, 7.245], [9.448, 2.978, 6.178], [8.274, 0.737, 5.757], [6.68, 8.219, 1.787], [3.272, 6.333, 10.274], [3.099, 2.143, 0.303], [7.225, 3.334, 1.299], [6.359, 2.29, 8.165], [6.197, 4.571, 3.347], [3.337, 6.673, 7.556], [3.688, 8.869, 9.471], [2.117, 9.159, 6.052], [0.496, 0.754, 1.811], [4.588, 3.762, 1.511], [2.769, 3.965, 8.924], [9.167, 5.43, 7.326], [7.047, 7.097, 4.23], [4.81, 6.132, 5.42], [3.091, 10.034, 1.027], [8.309, 0.843, 1.15], [9.377, 5.135, 4.71], [6.757, 10.063, 8.318], [0.765, 2.49, 9.698], [1.756, 4.454, 0.829], [3.019, 6.665, 2.229], [10.34, 1.028, 7.626], [5.61, 1.356, 1.63], [9.677, 9.02, 1.43], [6.42, 7.835, 9.779], [0.306, 7.341, 8.213], [1.377, 6.279, 4.772], [4.809, 8.392, 3.364], [7.126, 4.474, 6.019], [10.067, 7.112, 3.102], [4.793, 0.683, 9.709], [4.624, 3.025, 6.147], [2.027, 0.251, 9.017], [2.033, 9.762, 3.654], [3.204, 1.67, 2.752], [7.189, 9.666, 3.941], [8.871, 6.627, 0.75], [7.579, 1.738, 3.43], [6.08, 5.774, 0.921], [2.918, 1.115, 5.385], [10.093, 0.099, 9.953], [8.262, 7.92, 7.894], [0.915, 7.029, 0.808], [4.573, 0.553, 7.215], [0.362, 0.713, 5.199], [9.737, 7.479, 5.764], [5.222, 5.18, 7.93], [5.638, 0.94, 4.942]], "Si": [[10.311, 6.499, 4.575], [4.177, 2.199, 1.606], [6.815, 8.442, 8.334], [8.823, 4.456, 6.073], [1.816, 10.468, 5.128], [9.719, 1.365, 6.163], [3.392, 10.406, 9.954], [9.761, 0.085, 1.048], [0.534, 1.024, 9.064], [4.412, 1.462, 5.867], [4.857, 6.525, 6.966], [7.172, 0.641, 4.553], [10.004, 7.441, 1.523], [5.703, 0.81, 8.363], [2.09, 3.297, 10.207], [9.512, 7.053, 7.336], [6.069, 4.41, 1.774], [7.189, 1.793, 1.849], [2.185, 6.03, 0.988], [6.447, 8.333, 3.406]], "Y": [[4.49, 7.986, 0.975], [2.046, 8.446, 8.074], [2.944, 7.625, 4.267]]}}, "structure_relaxed_by_dft": {"cubic_cell_side_angstrom": 10.503, "positions_angstrom": {"Al": [[3.621, 5.405, 8.839], [6.345, 5.561, 4.655], [2.142, 0.42, 2.285], [5.889, 3.621, 7.148], [7.252, 7.033, 0.593]], "O": [[5.721, 7.827, 7.234], [9.451, 2.982, 6.164], [8.27, 0.727, 5.799], [6.702, 8.218, 1.775], [3.261, 6.343, 10.262], [3.077, 2.063, 0.358], [7.257, 3.311, 1.339], [6.364, 2.279, 8.165], [6.137, 4.536, 3.348], [3.339, 6.653, 7.558], [3.683, 8.905, 9.473], [2.116, 9.159, 6.036], [0.521, 0.799, 1.785], [4.625, 3.722, 1.442], [2.9, 3.893, 8.975], [9.178, 5.438, 7.315], [7.02, 7.069, 4.203], [4.807, 6.132, 5.415], [3.108, 10.04, 1.05], [8.313, 0.813, 1.201], [9.335, 5.145, 4.697], [6.723, 10.056, 8.336], [0.804, 2.525, 9.69], [1.818, 4.439, 0.845], [3.104, 6.65, 2.219], [10.371, 1.053, 7.614], [5.638, 1.333, 1.681], [9.743, 9.036, 1.389], [6.368, 7.812, 9.78], [0.277, 7.399, 8.198], [1.284, 6.39, 4.658], [4.818, 8.427, 3.348], [7.125, 4.465, 6.018], [9.854, 7.117, 3.065], [4.784, 0.704, 9.718], [4.636, 3.02, 6.134], [2.003, 0.242, 9.042], [2.029, 9.786, 3.643], [3.249, 1.681, 2.795], [7.222, 9.641, 3.952], [8.897, 6.67, 0.615], [7.59, 1.729, 3.476], [6.124, 5.747, 0.92], [2.906, 1.121, 5.395], [10.047, 0.166, 9.942], [8.226, 7.89, 7.933], [0.936, 6.99, 0.905], [4.559, 0.568, 7.228], [0.351, 0.712, 5.179], [9.662, 7.492, 5.757], [5.237, 5.174, 7.929], [5.638, 0.902, 4.961]], "Si": [[10.203, 6.546, 4.53], [4.212, 2.172, 1.629], [6.778, 8.437, 8.343], [8.829, 4.463, 6.066], [1.812, 10.471, 5.12], [9.723, 1.37, 6.159], [3.376, 10.429, 9.974], [9.779, 0.106, 1.045], [0.534, 1.06, 9.073], [4.409, 1.453, 5.865], [4.857, 6.513, 6.963], [7.177, 0.616, 4.578], [9.983, 7.442, 1.492], [5.686, 0.815, 8.366], [2.142, 3.267, 10.242], [9.488, 7.07, 7.328], [6.085, 4.382, 1.77], [7.217, 1.781, 1.893], [2.222, 6.015, 1.009], [6.452, 8.332, 3.395]], "Y": [[4.503, 8.025, 0.981], [2.048, 8.452, 8.059], [2.944, 7.616, 4.249]]}}, "run_times": ["a learned potential's quench at 7 K/ps in LAMMPS, 4 melts to a run, 4 runs (398 to 403 atoms): 3,652 to 4,307 s each on 4 vCPUs (AMD EPYC).", "a learned potential's quench of 6 small cells in LAMMPS (80 atoms): 172 s on 4 vCPUs (AMD EPYC).", "r²SCAN relaxation, 6 runs (80 atoms): 24 to 71 s each on 16 vCPUs (Intel Xeon).", "r²SCAN single point, 6 runs (80 atoms): 7 to 17 s each on 16 vCPUs (Intel Xeon).", "HSE06 single point, 6 runs (80 atoms): 23 to 38 s each on 16 vCPUs (Intel Xeon)."]}